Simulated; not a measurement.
{"series": "Ordered monolayers: R–C≡CH → RCC* + ½ H₂; bare Ir(111); 5.24 molecules per nm²", "what_changes": "the tail", "about": "These values are gathered from the members' own records, and the series may have further members that aren't given here. A pair of members is compared in the methods that have both. The methods disagree on it if two put it in opposite orders, each by more than any stated margin, and it's otherwise too close to tell if one is within that margin. Signs are counted likewise. A percentage is null where the mean size is within the margin. Agreement between methods doesn't show that they're right.", "quantities": [{"quantity": "the energy of the equation, per molecule, in eV"}, {"quantity": "the change of work function, in eV", "methods_and_checks": ["Plane-wave PAW DFT in VASP 6.6.1, at 0 K with no vibrations. rev-vdW-DF2 relaxed the structures, and r²SCAN+rVV10, optB88-vdW and BEEF-vdW are single points on those. These calculations missed our marks against measured monolayers, as their changes of work function are off by 69 to 87%, mostly too negative, and their energies are unchecked. A second, harder search of 55 random layers found a packing over 0.1 eV lower for 3 of them, by up to 0.3 eV (16%). It moved their changes of work function, which depend strongly on the packing, by about 0.14 eV (12%) on average, and by up to 1.6 eV."], "members": [{"member": "R = butyl", "rev-vdW-DF2": -2.62, "r²SCAN+rVV10": -2.66, "optB88-vdW": -2.56, "BEEF-vdW": -2.46}, {"member": "R = phenyl", "rev-vdW-DF2": -2.56, "r²SCAN+rVV10": -2.6, "optB88-vdW": -2.51, "BEEF-vdW": -2.4}, {"member": "R = octyl", "rev-vdW-DF2": -2.62, "r²SCAN+rVV10": -2.67, "optB88-vdW": -2.55, "BEEF-vdW": -2.45}, {"member": "R = octadecyl", "rev-vdW-DF2": -2.63, "r²SCAN+rVV10": -2.68, "optB88-vdW": -2.57, "BEEF-vdW": -2.47}], "agreement": {"margin": 0.3, "all methods": {"on_each_member's_sign": {"agree": 4, "disagree": 0}, "on_each_pair's_order": {"agree": 0, "disagree": 0, "too_close_to_tell": 6}}, "r²SCAN+rVV10 against rev-vdW-DF2": {"on_each_member's_sign": {"agree": 4, "disagree": 0}, "on_each_pair's_order": {"agree": 0, "disagree": 0, "too_close_to_tell": 6}, "mean_difference": -0.045, "mean_absolute_difference_as_percent_of_the_mean_size": 1.7, "mean_absolute_difference_in_changes_between_members_as_percent_of_their_mean_size": null}, "optB88-vdW against rev-vdW-DF2": {"on_each_member's_sign": {"agree": 4, "disagree": 0}, "on_each_pair's_order": {"agree": 0, "disagree": 0, "too_close_to_tell": 6}, "mean_difference": 0.06, "mean_absolute_difference_as_percent_of_the_mean_size": 2.3, "mean_absolute_difference_in_changes_between_members_as_percent_of_their_mean_size": null}, "BEEF-vdW against rev-vdW-DF2": {"on_each_member's_sign": {"agree": 4, "disagree": 0}, "on_each_pair's_order": {"agree": 0, "disagree": 0, "too_close_to_tell": 6}, "mean_difference": 0.162, "mean_absolute_difference_as_percent_of_the_mean_size": 6.2, "mean_absolute_difference_in_changes_between_members_as_percent_of_their_mean_size": null}}}]}